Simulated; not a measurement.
{"film": "amorphous In–Ga–Sn oxide (In:Ga:Sn = 4:1:1)", "defect": "an oxygen vacancy", "series": "Oxygen vacancies in amorphous In–Ga–Sn oxide (In:Ga:Sn = 4:1:1), from site to site", "method": "Plane-wave PAW DFT in our DFT code, at the one k-point (¼, ¼, ¼) and at the film's own fixed lattice. r²SCAN found the structures, with the middle of a smooth cutoff at 330 eV in the searches and then at 540 eV. HSE06, DD-PBE0 and HISS are single points at those structures, at 510 eV. DD-PBE0 has 1/ε∞ = 0.254 of exact exchange, by the film's calculated ε∞, and HISS is a double range-separated hybrid. An even number of electrons was relaxed without spin, and then tested for a lower magnetic state in r²SCAN, but in the hybrids only at saddles with a narrow gap. \"HSE06, relaxed\" is no single point, but has each structure converged again in HSE06. At each charge DFT relaxed starting structures about the site, and for a full shell that stayed there a learned potential proposed more. The lowest form at the site was taken, which needn't be the lowest in the cell. Where hops were searched, it then settled, step by step, into any lower minimum that it reaches with its electrons kept, either over less than 0.2 eV or, if that minimum is no hop away, by a way no higher than its lowest hop. Values are for the settled form unless they say otherwise. A vacancy lies at that O site of the perfect film which is left over when all O are matched to those by the least movement, so it can move while trapped electrons stay on some of the same metals. An ionised one often settles at another site, and its main level then includes that move. Annealing, which wasn't done, would let an ionised one find lower sites and the glass close up further about it, and so raise its levels. Where no other start held two electrons, some moved metals or an O by 1 to 3 Å to make room for them, and how fast such a form arises is unknown. A hop moves an O or H by over 1.5 Å to another site, or changes what an H is bonded to. It keeps any trapped electrons at every minimum and saddle on its way, and in r²SCAN has a barrier back of at least 0.15 eV. Its barrier is r²SCAN's highest saddle over the start, with no zero-point energy or correction for images. Where it has several, those within 0.1 eV of that one were tested too, and some lower ones, as where its prefactor is large. Its rate adds the waiting time over any of them that lengthens the wait by a quarter or more in some method. An untested one may still be the slowest. A rate is along that one way, and counts no time in any minimum but the start. A hop's end may fall further. A single hop may be undone, so these aren't the activation energies of diffusion. Climbing-image nudged elastic bands (NEBs) ran towards the likeliest neighbouring minima. A saddle was sought at each hump, and any that converged was relaxed down both sides, until saddles, or NEBs with no hump, joined the two ends, or a few rounds had run. The lowest hops found are given, with each sort of end in turn. Rates are from harmonic transition-state theory with quantum modes and no thermal expansion, times Skodje and Truhlar's tunnelling factor for a parabolic barrier. A prefactor is one saddle's rate divided by exp(−barrier/kT), so it includes the zero-point energy, which the barrier leaves out. Every method's rate has r²SCAN's prefactor, in which any other mode within 15 cm⁻¹ of zero counts as 15. The modes are the whole cell's, at the lower cutoff. Structures and charges are r²SCAN's. A metal counts as bonded to O and to H within 2.65 and 2.45 Å for In, 2.35 and 2.2 Å for Ga and 2.6 and 2.35 Å for Sn. A bond to O is broken or made if it passes that by 0.15 Å on both sides. Coordinates are in Å from the O, the vacant site, the H or the middle of two H.", "film's_making": "The film is modelled by 6 cubic and periodic cells of 155 atoms, with no surface and no hydrogen of their own. They're fully oxidised (In at +3, Ga at +3, Sn at +4), so no cation dopes them, and they have no carriers. A learned potential cooled each from a melt, at 30 K/ps from 1,900 to 700 K, at no pressure. Its cations began mixed at random, and cells so small can't show whether they would separate. r²SCAN relaxed the cells to zero pressure, though a cube keeps a shear stress, mostly of 1 to 2 GPa, and aged them: it put a vacancy (neutral, and +2) or a proton at each O, or a hydride beside each metal atom, relaxed, undid that and relaxed again, and kept forms that were over 0.04 eV lower with no O–O or metal–metal bond. A wider search can still find lower ones. A sputtered or ALD film isn't made so, and its structure may differ.", "known_errors": "A random sample of defects was repeated, across some tens of amorphous oxides of In or Sn with various other cations. At the same structures, 55 r²SCAN barriers differed in VASP by 0.04 eV (root mean square; 5% of their mean). Against the RPA at the same structures, 227 barriers differed by 14% of their mean in r²SCAN, 8% in HSE06, 7% in DD-PBE0 and 18% in HISS (root mean squares). On average r²SCAN's were 7% lower, and HISS's 7% higher. The following tests are of the same methods in amorphous In–Ga–Zn oxides, and not in this film. At 34 sites r²SCAN's search was repeated with twice the effort and another seed. Of their 50 lowest barriers, 37 stayed within 0.05 eV. The rest moved by a median of 24%, and three several-fold, mostly as the defect began in another form. At the full cutoff and with opposite finite differences, 12 hops' r²SCAN prefactors moved by 0.08 of a decade (root mean square; 20%), but the harmonic approximation itself wasn't tested. Converged again in cells eight times as large, in r²SCAN at the lower cutoff, 61 barriers moved by 0.10 eV (root mean square; 12% of their mean), and most where the defect rearranges the film widely. Nine more had saddles whose filled level lay over r²SCAN's conduction edge or within 0.3 eV of it, and at least four of those ionised. Even with their electrons kept at the defect, the nine fell by 25% on average (17% in HSE06 at those structures), and two by over 75%. ", "lab_check": "Nothing that this method gives for defects in this film has been checked against measurements. Against six measured amorphous oxides with Sn or Mg, HSE06's gaps were on average 31% too narrow, and HISS's and DD-PBE0's 12 and 15% off (root mean squares). What follows is of the same method in oxides of In, Ga and Zn alone. We found no measured barrier or rate that is known to be this defect's, so these values are unchecked. Models of films' anneals and transistors' drift that were built on like calculations have missed their tests against measurements.", "cell": {"atoms": "In40 Ga10 Sn10 O95", "side_Å": 12.5, "film's_density_g/cm³": 6.61}, "site": "cell 3, site 149 (In3Sn), an O that was chosen at random, apart from its cell's others", "charges": [{"charge": "+2", "start": {"vacant_O_site_in_the_perfect_film,_which_isn't_the_chosen_one": {"its_metals_(and_how_many_O_each_has)": "Ga at 1.89 Å (6 O), Sn at 2.03 Å (7 O), In at 2.15 Å (6 O)", "Bader_charge_e": -1.3, "electron's_potential_energy_over_the_mean_at_O_eV": 0.18}}, "search": "35 relaxations at neighbouring places, 75 NEBs and 76 saddles", "hops": [{"hop": "the vacancy moves", "saddles_on_the_way": 2, "at_the_highest": "a rearrangement on the way", "film's_change": {"furthest_move": "O by 1.51 Å", "move_over_0.5_Å": "5 O and 4 In", "bonds_broken": "6 In–O, 1 Ga–O and 2 Sn–O", "bonds_made": "5 In–O and 2 Sn–O"}, "saddle": {"its_unstable_mode_moves_most": "O", "moving_O's_metals": "Ga at 1.85 Å (5 O), In at 2.28 Å (6 O), In at 2.41 Å (6 O)", "atoms_within_3.5_Å_of_the_moving_O_xyz": "O 0.00 0.00 0.00; Ga -1.77 0.48 0.20; In 1.34 -1.08 1.50; In 0.16 1.26 -2.05; O -1.00 2.21 -0.55; Sn 0.83 2.25 1.07; O 2.11 -1.68 -0.41; O 2.32 0.75 1.29; O -2.43 -1.25 0.90; In 0.50 -2.62 -1.25; O 1.80 2.39 -0.72; In 3.09 0.54 -0.79; O -0.59 2.11 2.48; O 0.26 -0.71 3.23; O -3.06 0.49 -1.25; O 0.38 -2.99 1.46; O 2.03 0.46 -2.65", "imaginary_wavenumber_cm⁻¹": 118}, "end": {"metals_about_the_emptied_site": "In2Ga"}, "end_over_the_start_eV": {"r²SCAN": 0.18, "HSE06": 0.03, "DD-PBE0": 0.03, "HISS": -0.09, "HSE06, relaxed": 0.03}, "barrier_eV": {"r²SCAN": 0.39, "HSE06": 0.29, "DD-PBE0": 0.29, "HISS": 0.25, "HSE06, relaxed": 0.24}, "barrier's_range_across_methods": {"eV": 0.15, "percent_of_their_mean": 51}, "zero-point_change_eV": 0.01, "other_saddles_that_slow_it": [{"over_r²SCAN's_highest_eV": {"r²SCAN": -0.18, "HSE06": -0.19, "DD-PBE0": -0.19, "HISS": -0.19}, "imaginary_wavenumber_cm⁻¹": 72, "zero-point_change_eV": 0.03, "prefactor_THz": {"100 °C": 0.53, "250 °C": 0.62, "400 °C": 0.66}}], "rates": {"100 °C": {"prefactor_THz": 14.0, "log10_of_the_rate_per_second": {"r²SCAN": 7.8, "HSE06": 9.2, "DD-PBE0": 9.2, "HISS": 9.8, "HSE06, relaxed": 9.9}, "range_in_decades": 2.0}, "250 °C": {"prefactor_THz": 16.0, "log10_of_the_rate_per_second": {"r²SCAN": 9.3, "HSE06": 10.2, "DD-PBE0": 10.2, "HISS": 10.7, "HSE06, relaxed": 10.7}, "range_in_decades": 1.4}, "400 °C": {"prefactor_THz": 17.0, "log10_of_the_rate_per_second": {"r²SCAN": 10.0, "HSE06": 10.7, "DD-PBE0": 10.7, "HISS": 11.1, "HSE06, relaxed": 11.1}, "range_in_decades": 1.1}}, "notes": ["Its rates count the other saddle given too, while the barrier and the prefactor beside them are those of r²SCAN's highest alone. A height over it is from single points at both saddles, as the search left them, with spin tested only at a narrow gap. Relaxed HSE06 takes HSE06's."]}, {"hop": "the vacancy moves", "saddles_on_the_way": 1, "at_the_highest": "a rearrangement on the way", "film's_change": {"furthest_move": "O by 2.86 Å", "move_over_0.5_Å": "6 O and 2 In", "bonds_broken": "6 In–O and 1 Ga–O", "bonds_made": "5 In–O, 1 Ga–O and 1 Sn–O"}, "saddle": {"its_unstable_mode_moves_most": "O", "moving_O's_metals": "Sn at 1.95 Å (6 O), In at 2.02 Å (6 O), In at 2.58 Å (6 O)", "atoms_within_3.5_Å_of_the_moving_O_xyz": "O 0.00 0.00 0.00; Sn -0.09 1.90 0.39; In 0.98 -1.51 0.94; In 2.10 0.24 -1.49; Ga -2.49 -0.13 -0.70; O -1.67 1.63 -1.19; O -1.44 -1.08 -1.93; O 1.31 2.17 -1.09; O 1.60 -2.05 -1.24; O 2.87 -0.45 0.35; O -0.25 -1.45 2.60; O -1.32 1.87 2.03; In -0.88 0.68 -2.96; O -0.25 -3.33 0.48; O 1.30 2.65 1.79; In -0.38 -2.91 -1.84", "imaginary_wavenumber_cm⁻¹": 106}, "end": {"metals_about_the_emptied_site": "In2Ga"}, "end_over_the_start_eV": {"r²SCAN": 0.27, "HSE06": 0.18, "DD-PBE0": 0.18, "HISS": 0.12, "HSE06, relaxed": 0.18}, "barrier_eV": {"r²SCAN": 0.88, "HSE06": 0.79, "DD-PBE0": 0.78, "HISS": 0.69, "HSE06, relaxed": 0.78}, "barrier's_range_across_methods": {"eV": 0.19, "percent_of_their_mean": 25}, "zero-point_change_eV": 0.02, "rates": {"100 °C": {"prefactor_THz": 3.1, "log10_of_the_rate_per_second": {"r²SCAN": 0.6, "HSE06": 1.9, "DD-PBE0": 1.9, "HISS": 3.2, "HSE06, relaxed": 2.0}, "range_in_decades": 2.6}, "250 °C": {"prefactor_THz": 3.8, "log10_of_the_rate_per_second": {"r²SCAN": 4.1, "HSE06": 5.0, "DD-PBE0": 5.0, "HISS": 5.9, "HSE06, relaxed": 5.1}, "range_in_decades": 1.9}, "400 °C": {"prefactor_THz": 4.1, "log10_of_the_rate_per_second": {"r²SCAN": 6.0, "HSE06": 6.7, "DD-PBE0": 6.8, "HISS": 7.5, "HSE06, relaxed": 6.8}, "range_in_decades": 1.5}}}, {"hop": "the vacancy moves", "saddles_on_the_way": 2, "film's_change": {"furthest_move": "O by 2.32 Å", "move_over_0.5_Å": "5 O and 2 In", "bonds_broken": "6 In–O, 1 Ga–O and 2 Sn–O", "bonds_made": "9 In–O and 1 Ga–O"}, "saddle": {"its_unstable_mode_moves_most": "O", "moving_O's_metals": "Sn at 1.99 Å (6 O), In at 2.06 Å (6 O), In at 2.26 Å (5 O)", "atoms_within_3.5_Å_of_the_moving_O_xyz": "O 0.00 0.00 0.00; Sn -0.33 -0.78 -1.80; In 0.39 0.19 2.01; In 0.64 2.00 -0.84; O -1.30 1.16 -1.73; O 2.01 1.71 0.66; O -1.64 -2.09 -1.06; O 1.22 -2.25 -1.38; O -0.95 1.85 2.15; In -2.21 -1.84 0.94; O 1.69 -1.80 1.84; O -1.12 -1.37 2.63; In -2.95 1.18 -0.37; In 2.82 -1.84 0.09; O 0.93 -0.50 -3.30", "imaginary_wavenumber_cm⁻¹": 99}, "end": {"metals_about_the_emptied_site": "InGaSn"}, "end_over_the_start_eV": {"r²SCAN": -0.36, "HSE06": -0.33, "DD-PBE0": -0.33, "HISS": -0.34, "HSE06, relaxed": -0.34}, "barrier_eV": {"r²SCAN": 1.08, "HSE06": 0.91, "DD-PBE0": 0.9, "HISS": 0.75, "HSE06, relaxed": 0.89}, "barrier's_range_across_methods": {"eV": 0.33, "percent_of_their_mean": 36}, "zero-point_change_eV": 0.04, "rates": {"100 °C": {"prefactor_THz": 5.4, "log10_of_the_rate_per_second": {"r²SCAN": -1.8, "HSE06": 0.5, "DD-PBE0": 0.5, "HISS": 2.6, "HSE06, relaxed": 0.7}, "range_in_decades": 4.5}, "250 °C": {"prefactor_THz": 7.4, "log10_of_the_rate_per_second": {"r²SCAN": 2.5, "HSE06": 4.1, "DD-PBE0": 4.2, "HISS": 5.7, "HSE06, relaxed": 4.3}, "range_in_decades": 3.2}, "400 °C": {"prefactor_THz": 8.5, "log10_of_the_rate_per_second": {"r²SCAN": 4.9, "HSE06": 6.2, "DD-PBE0": 6.2, "HISS": 7.3, "HSE06, relaxed": 6.2}, "range_in_decades": 2.5}}}]}, {"charge": "0", "start": {"vacant_O_site_in_the_perfect_film": {"its_metals_(and_how_many_O_each_has)": "In at 2.08 Å (5 O), In at 2.09 Å (6 O), In at 2.16 Å (6 O), Sn at 2.50 Å (7 O)", "Bader_charge_e": -1.26, "electron's_potential_energy_over_the_mean_at_O_eV": -0.28}, "trapped_electrons": {"of_the_highest_filled_level": "In with 4 O has 21% (and gains 0.67 e), In with 5 O has 12% (and gains 0.35 e)", "closest_of_those_metals": "In–In at 3.23 Å, against 3.73 in the perfect film"}}, "search": "16 relaxations at neighbouring places, 16 NEBs and 18 saddles", "ionising": "It can give electrons to the conduction band. In r²SCAN the lowest such way found has its top 0.50 eV over the start. That is only an upper bound, and has no rate, since the band lies well over its true edge at this k-point. That way is lower than any hop that was found at this charge, so in r²SCAN it would probably ionise first.", "hops": [{"hop": "the vacancy moves", "saddles_on_the_way": 1, "film's_change": {"furthest_move": "O by 2.55 Å", "move_over_0.5_Å": "2 O", "bonds_broken": "2 In–O and 1 Sn–O", "bonds_made": "3 In–O and 1 Sn–O"}, "saddle": {"its_unstable_mode_moves_most": "O", "moving_O's_metals": "Sn at 2.03 Å (6 O), In at 2.07 Å (5 O), In at 2.23 Å (6 O)", "atoms_within_3.5_Å_of_the_moving_O_xyz": "O 0.00 0.00 0.00; Sn -1.81 0.41 -0.83; In 1.33 -1.22 1.01; In 1.48 1.60 -0.47; O -0.93 2.28 -0.71; O 2.00 0.90 1.63; O 0.65 -2.76 -0.38; O -1.81 -1.56 -1.66; In 1.92 -1.49 -1.92; O -2.27 1.27 1.89; O -1.58 0.86 -2.89; O -3.37 -0.54 0.30; O -1.59 -2.65 1.64", "imaginary_wavenumber_cm⁻¹": 82}, "end": {"trapped_electrons": {"of_the_highest_filled_level": "In with 5 O has 19% (and gains 0.58 e), In with 4 O has 19% (and gains 0.51 e)", "closest_of_those_metals": "In–In at 2.95 Å, against 3.41 in the perfect film"}, "metals_about_the_emptied_site": "In2Sn"}, "end_over_the_start_eV": {"r²SCAN": -0.59, "HSE06": -0.71, "DD-PBE0": -0.71, "HISS": -0.9, "HSE06, relaxed": -0.72}, "barrier_eV": {"r²SCAN": 0.91, "HSE06": 0.99, "DD-PBE0": 1.04, "HISS": 1.19, "HSE06, relaxed": 1.01}, "barrier's_range_across_methods": {"eV": 0.29, "percent_of_their_mean": 28}, "zero-point_change_eV": -0.01, "rates": {"100 °C": {"prefactor_THz": 4.9, "log10_of_the_rate_per_second": {"DD-PBE0": -1.3}}, "250 °C": {"prefactor_THz": 4.9, "log10_of_the_rate_per_second": {"DD-PBE0": 2.7}}, "400 °C": {"prefactor_THz": 4.9, "log10_of_the_rate_per_second": {"DD-PBE0": 4.9}}}, "notes": ["At the saddle, in r²SCAN, HSE06, HISS and relaxed HSE06, the highest filled level lies over the conduction edge or within 0.3 eV of it, so in a larger cell the band may take its electrons."]}], "notes": ["The search went on past any minimum in which its electrons stayed on the same two metals, or in the same lone pair of a Sn, Sb or Ge, and counted that as its own site."]}], "note_on_the_runs": "A run of rough relaxations has up to four, with the time of all and the steps of the longest.", "run_times": ["rough r²SCAN relaxations of a search, in our DFT code, 20 runs (154 atoms): 97 to 1,061 s each on 4 vCPUs (AMD EPYC, Intel Xeon).", "rough r²SCAN bands, with their saddles and descents, in our DFT code, 91 runs (154 atoms): 145 to 6,480 s each on 4 vCPUs (AMD EPYC, Intel Xeon).", "r²SCAN saddle search and single point, in our DFT code, 5 runs (154 atoms): 202 to 1,249 s each on 8 vCPUs (AMD EPYC, Intel Xeon).", "single points in HSE06, DD-PBE0, HISS, with the search for lower states, in our DFT code, 8 runs (154 atoms): 40 to 100 s each on one H100.", "HSE06 saddle search and single point, in our DFT code, 4 runs (154 atoms): 31 to 39 s each on one H100.", "r²SCAN relaxation and single point, in our DFT code, 4 runs (154 atoms): 228 to 670 s each on 8 vCPUs (AMD EPYC, Intel Xeon).", "HSE06 relaxation and single point, in our DFT code, 4 runs (154 atoms): 22 to 26 s each on one H100.", "the whole cell's rough r²SCAN force constants, by finite differences, in our DFT code, 7 runs (154 atoms): 145 to 180 s each on one H100.", "single points in r²SCAN, HSE06, DD-PBE0, HISS, with the search for lower states, in our DFT code, 2 runs (154 atoms): 37 to 39 s each on one H100."]}